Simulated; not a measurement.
{"material": "I4₁/amd BaCu₂O₂(001) on R-3m CuAlO₂(01-12)", "family": "junctions of semiconductors and insulators", "design": {"substrate": "CuAlO2", "film": "BaCu2O2", "fit": 1}, "method": "One abrupt interface between two stoichiometric slabs in vacuum, at 0 K, with the film strained to the substrate. Indices are on the axes of each space group's standard setting. Each crystal was relaxed beforehand in r²SCAN+rVV10 in VASP. The learned potential PET-MAD ranked its faces and endings, and with D3 chose the arrangement, and but for magnetic metals and some other magnets set the film's thinning and inner displacements and each slab's far face, which DFT holds as they are. r²SCAN+rVV10 in our DFT code (PAW, 480 eV, dipole correction) relaxed up to 6 Å on each side of the interface, and the same atoms of each slab alone, for up to three pairs of endings. The values are those of the pair with the highest work of separation less the cost of its two cuts, which is the potential's less what the bare slabs gain in DFT. Band edges are those of the unstrained bulk crystals in HSE06, plus any spin–orbit shift from r²SCAN in VASP, lined up by the atoms' potentials in each slab's middle, and followed to the interface along any field there.", "check_against_measurements": {"summary": "The valence offsets were compared with published measurements on 103 pairs, whatever face was measured, and the conduction offsets on 40, many of them derived from measured gaps. They were 0.91 and 0.93 eV off (root mean square). Half of the valence offsets were within 0.38 eV, but 19 missed by over 1 eV, and the worst by 3.9 eV. Sorted afterwards, those with a face that is said to be made neutral by a partly filled plane, or with a warning of a field, did no better than predicting no change, and those with a gap of over 6 eV were about 1.2 eV off. The work and the dipole are unchecked. About a fifth of the library was added after this comparison: most of its magnets, ordered alloys and semimetals, every crystal of over 24 atoms, and those with Pr, Nd or a noble gas.", "properties": {"valence offset": {"bar": "missed, with a mean error in a change of 0.92 eV, against a bar of 0.35 and 1.76 for predicting no change", "least_change_taken_as_resolved": "0.95 eV"}, "conduction offset": {"bar": "missed, with a mean error in a change of 0.70 eV, against a bar of 0.35 and 1.42 for predicting no change", "least_change_taken_as_resolved": "0.95 eV"}}}, "known_limit": "Our DFT code often warns that a k-mesh, which is shifted off Γ, lacks the crystal's symmetry. For 107 bulk crystals with that warning, the HSE06 gaps were within 0.1 eV of VASP's. Its effect on the slabs is untested.", "warnings": ["Nothing tests how far the two crystals would react in time, or whether this interface could be grown. Other faces, endings or oxygen contents can give very different values."], "caution": "Some of these results are doubtful; see the notes after them.", "substrate": {"formula": "CuAlO2", "space_group": "R-3m", "lattice_lengths_A": [2.834, 2.834, 16.945], "face": "(01-12)", "cells_in_the_ending": 1, "outer_planes_before_relaxing": "O, CuAl at 0.5 Å, O at 1.0 Å, O at 2.4 Å", "on_the_relaxed_bare_face": "each element's outermost atom lies at a depth of 0.0 Å for O, 0.5 Å for Cu and 0.6 Å for Al", "hse06_gap_eV": 3.5, "r2scan_rvv10_gap_without_spin_orbit_coupling_eV": 2.24, "spin_orbit_coupling_included": true, "bare_ionisation_energy_eV": 5.93, "bare_electron_affinity_eV": 2.43}, "film": {"formula": "BaCu2O2", "space_group": "I4_1/amd", "lattice_lengths_A": [5.693, 5.693, 10.027], "face": "(001)", "cells_in_the_ending": 1, "outer_planes_before_relaxing": "Cu, BaO₂ at 1.3 Å, Cu₂ at 2.5 Å (the cut goes through a plane of Cu₂, and leaves it partly filled, with Cu)", "on_the_relaxed_bare_face": "each element's outermost atom lies at a depth of 0.0 Å for Ba, 0.0 Å for Cu and 0.0 Å for O", "note": "The lattice lengths are the unstrained crystal's, and the bare levels the strained film's.", "hse06_gap_eV": 2.58, "r2scan_rvv10_gap_without_spin_orbit_coupling_eV": 1.58, "spin_orbit_coupling_included": true, "bare_ionisation_energy_eV": 4.16, "bare_electron_affinity_eV": 1.58}, "fit": "1 cell of BaCu₂O₂(001) on 2 of CuAlO₂(01-12), with [010] along [2-1-10], in 33.3 Å² and 104 atoms; the film is strained by +3.3% and −0.4% in the plane and −0.9% along its normal", "values": {"valence_offset_eV": -0.28, "conduction_offset_eV": -1.2, "work_of_separation_J_per_m2": 1.27, "shortest_distance_across_A": 1.88, "interface_dipole_eV": -2.05, "alignment": "staggered (type II), with the lower conduction edge in BaCu₂O₂ and the higher valence edge in CuAlO₂"}, "standard_errors": {}, "definitions": {"valence_offset_eV": "The film's valence edge less the substrate's.", "conduction_offset_eV": "The film's conduction edge less the substrate's.", "work_of_separation_J_per_m2": "The energy to part the interface into two relaxed slabs, with the film still strained.", "shortest_distance_across_A": "The shortest distance between an atom of the substrate and one of the film.", "interface_dipole_eV": "How far joining raises the film's levels against the substrate's, from where a common vacuum level puts them."}, "search": ["the learned potential PET-MAD, with D3's dispersion, relaxed 32 placings, and has a work of separation of 1.29 J/m² for this one", "CuAlO₂ ends, before relaxing and in one cell of its face, in O, CuAl at 0.5 Å, O at 1.0 Å, O at 2.4 Å", "BaCu₂O₂ ends, before relaxing and in one cell of its face, in Cu, BaO₂ at 1.3 Å, Cu₂ at 2.5 Å (the cut goes through a plane of Cu₂, and leaves it partly filled, with Cu)"], "other_endings": [], "bonding": "shortest distance across 1.88 Å (O–Al, the film's atom first); contacts within 1.17 times their covalent radii and 0.7 Å of both atoms' shortest: O–Al 3.0 per nm² at 1.88 Å, Ba–O 6.0 per nm² at 2.57–2.85 Å, Cu–Cu 3.0 per nm² at 2.71 Å, Ba–Cu 6.0 per nm² at 3.08–3.26 Å", "structure": {"cell_A": [[5.669, 0.0, 0.0], [0.0, 5.881, 0.0], [0.0, 0.0, 50.4]], "symbols": "O Cu Al O O Cu Al O O Cu Al O O Cu Al O O Cu Al O O Cu Al O O Cu Al O O Cu Al O O Cu Al O O Cu Al O O Cu Al O O Cu Al O O Cu Al O O Cu Al O O Cu Al O O Cu Al O Cu O Ba O Cu Cu O Ba O Cu Cu O Ba O Cu Cu O Ba O Cu Cu O Ba O Cu Cu O Ba O Cu Cu O Ba O Cu Cu O Ba O Cu", "substrate_atoms": 64, "positions_from_the_learned_potential_A": [[1.42, 2.82, 6.64], [1.42, 1.03, 7.12], [5.67, 3.79, 7.2], [1.42, 5.09, 7.55], [5.67, 3.54, 9.03], [0.0, 1.75, 9.51], [1.42, 4.71, 9.48], [5.67, 5.85, 9.98], [1.42, 4.25, 11.33], [1.42, 2.47, 11.84], [0.0, 5.41, 11.84], [1.42, 0.68, 12.36], [0.0, 4.94, 13.68], [0.0, 3.15, 14.2], [1.42, 0.21, 14.2], [0.0, 1.36, 14.72], [1.42, 5.62, 16.04], [1.42, 3.83, 16.56], [0.0, 0.89, 16.56], [1.42, 2.04, 17.07], [0.0, 0.42, 18.4], [0.0, 4.51, 18.91], [1.42, 1.57, 18.91], [0.01, 2.73, 19.42], [1.42, 1.11, 20.77], [1.42, 5.2, 21.29], [0.02, 2.29, 21.28], [1.42, 3.42, 21.79], [5.62, 1.86, 23.18], [5.56, 0.02, 23.44], [1.42, 2.94, 23.83], [5.65, 4.15, 24.1], [4.25, 2.82, 6.64], [4.25, 1.03, 7.12], [2.83, 3.79, 7.2], [4.25, 5.09, 7.55], [2.83, 3.54, 9.03], [2.84, 1.75, 9.51], [4.25, 4.71, 9.48], [2.83, 5.85, 9.98], [4.25, 4.25, 11.33], [4.25, 2.47, 11.84], [2.83, 5.41, 11.84], [4.25, 0.68, 12.36], [2.83, 4.94, 13.68], [2.83, 3.15, 14.2], [4.25, 0.21, 14.2], [2.83, 1.36, 14.72], [4.25, 5.62, 16.04], [4.25, 3.83, 16.56], [2.83, 0.89, 16.56], [4.25, 2.04, 17.07], [2.83, 0.42, 18.4], [2.83, 4.51, 18.91], [4.25, 1.57, 18.91], [2.83, 2.73, 19.42], [4.25, 1.14, 20.76], [4.25, 5.24, 21.21], [2.81, 2.3, 21.27], [4.25, 3.46, 21.7], [2.88, 1.86, 23.15], [2.93, 0.05, 23.53], [4.24, 3.18, 23.51], [2.84, 4.18, 24.1], [0.46, 2.87, 43.69], [4.39, 2.39, 43.71], [4.28, 5.81, 43.76], [1.55, 5.75, 43.31], [1.52, 4.35, 42.17], [1.52, 1.27, 42.16], [1.57, 2.82, 41.16], [4.31, 2.81, 41.15], [4.32, 5.72, 41.08], [2.88, 5.72, 39.93], [0.08, 5.72, 39.93], [1.48, 5.71, 38.73], [1.48, 2.76, 38.64], [4.32, 2.76, 38.5], [4.32, 1.29, 37.4], [4.32, 4.23, 37.4], [4.31, 5.7, 36.3], [1.48, 5.7, 36.16], [1.48, 2.76, 36.07], [0.06, 2.76, 34.92], [2.9, 2.76, 34.92], [4.31, 2.77, 33.77], [4.31, 5.7, 33.67], [1.48, 5.7, 33.53], [1.48, 4.23, 32.43], [1.48, 1.29, 32.43], [1.48, 2.76, 31.33], [4.32, 2.76, 31.19], [4.31, 5.7, 31.1], [2.9, 5.67, 29.93], [0.04, 5.69, 29.91], [1.48, 5.59, 28.78], [1.51, 2.61, 28.66], [4.47, 2.98, 28.71], [4.39, 1.35, 27.89], [4.2, 4.54, 27.78], [4.24, 0.07, 26.58], [1.15, 5.19, 26.16], [1.55, 2.37, 25.61], [3.09, 1.41, 25.87]], "relaxed_positions_A": [[1.42, 2.82, 6.64], [1.42, 1.03, 7.12], [5.67, 3.79, 7.2], [1.42, 5.09, 7.55], [5.67, 3.54, 9.03], [0.0, 1.75, 9.51], [1.42, 4.71, 9.48], [5.67, 5.85, 9.98], [1.42, 4.25, 11.33], [1.42, 2.47, 11.84], [0.0, 5.41, 11.84], [1.42, 0.68, 12.36], [0.0, 4.94, 13.68], [0.0, 3.15, 14.2], [1.42, 0.21, 14.2], [0.0, 1.36, 14.72], [1.42, 5.62, 16.04], [1.42, 3.83, 16.56], [0.0, 0.89, 16.56], [1.42, 2.04, 17.07], [0.0, 0.42, 18.4], [0.0, 4.51, 18.91], [1.42, 1.57, 18.91], [0.01, 2.73, 19.43], [1.42, 1.1, 20.77], [1.42, 5.19, 21.28], [0.02, 2.28, 21.29], [1.42, 3.41, 21.79], [5.63, 1.84, 23.17], [5.58, 0.0, 23.43], [1.42, 2.93, 23.82], [5.65, 4.14, 24.09], [4.25, 2.82, 6.64], [4.25, 1.03, 7.12], [2.83, 3.79, 7.2], [4.25, 5.09, 7.55], [2.83, 3.54, 9.03], [2.84, 1.75, 9.51], [4.25, 4.71, 9.48], [2.83, 5.85, 9.98], [4.25, 4.25, 11.33], [4.25, 2.47, 11.84], [2.83, 5.41, 11.84], [4.25, 0.68, 12.36], [2.83, 4.94, 13.68], [2.83, 3.15, 14.2], [4.25, 0.21, 14.2], [2.83, 1.36, 14.72], [4.25, 5.62, 16.04], [4.25, 3.83, 16.56], [2.83, 0.89, 16.56], [4.25, 2.04, 17.07], [2.83, 0.42, 18.4], [2.83, 4.51, 18.91], [4.25, 1.57, 18.91], [2.83, 2.73, 19.42], [4.25, 1.14, 20.76], [4.25, 5.23, 21.2], [2.82, 2.29, 21.28], [4.25, 3.45, 21.7], [2.88, 1.85, 23.15], [2.91, 0.03, 23.52], [4.24, 3.17, 23.51], [2.84, 4.17, 24.1], [0.47, 2.81, 43.68], [4.41, 2.33, 43.7], [4.3, 5.75, 43.76], [1.56, 5.68, 43.3], [1.54, 4.29, 42.16], [1.54, 1.21, 42.16], [1.58, 2.76, 41.15], [4.32, 2.75, 41.15], [4.33, 5.65, 41.08], [2.89, 5.66, 39.93], [0.1, 5.66, 39.92], [1.49, 5.65, 38.73], [1.49, 2.7, 38.63], [4.33, 2.7, 38.49], [4.33, 1.23, 37.39], [4.33, 4.17, 37.39], [4.33, 5.64, 36.29], [1.5, 5.64, 36.15], [1.49, 2.7, 36.06], [0.08, 2.7, 34.91], [2.91, 2.7, 34.91], [4.33, 2.71, 33.76], [4.33, 5.64, 33.67], [1.5, 5.64, 33.53], [1.5, 4.17, 32.43], [1.5, 1.23, 32.43], [1.49, 2.7, 31.33], [4.33, 2.7, 31.19], [4.33, 5.64, 31.09], [2.91, 5.64, 29.93], [0.06, 5.65, 29.91], [1.49, 5.63, 28.78], [1.53, 2.56, 28.63], [4.47, 2.97, 28.7], [4.4, 1.37, 27.84], [4.2, 4.53, 27.78], [4.23, 0.05, 26.58], [1.14, 5.15, 26.16], [1.54, 2.36, 25.61], [3.06, 1.38, 25.86]], "largest_force_eV_per_A": 0.045}, "notes_on_the_results": {"warnings": ["BaCu₂O₂'s bare levels, and so the dipole, are those of its partly filled plane, and may be far from a real surface's. So may the line-up, where the crystals hardly bond.", "The joined cell has rearranged, moving an atom of Cu in BaCu₂O₂ by 1.6 Å, and another search could end elsewhere.", "Alone, the slab of BaCu₂O₂ has rearranged, moving an atom of Cu by 1.7 Å, much as in the joined cell. Its bare levels are that slab's, and the work is measured against it."]}, "run_times": ["structure search with the learned potential PET-MAD and D3 (104 atoms): 312 s on 16 vCPUs (AMD EPYC).", "r²SCAN+rVV10 potentials and edges of a bulk crystal in our DFT code, 2 runs (4 to 10 atoms): 5 to 6 s each on 16 vCPUs (AMD EPYC).", "HSE06 band edges of a bulk crystal in our DFT code, 2 runs (4 to 10 atoms): 6 to 7 s each on 16 vCPUs (AMD EPYC).", "r²SCAN+rVV10 relaxation of a slab in our DFT code, 3 runs (40 to 104 atoms): 206 to 393 s each on 16 vCPUs (Intel Xeon).", "r²SCAN+rVV10 single point of a slab in our DFT code, 3 runs (40 to 104 atoms): 27 to 133 s each on 16 vCPUs (Intel Xeon)."]}